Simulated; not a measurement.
{"material": "P4/mbm V₃B₂(110) on F-43m BN(110)", "family": "metals on semiconductors and insulators", "design": {"substrate": "BN F-43m", "film": "V3B2", "fit": 1}, "method": "One abrupt interface between two stoichiometric slabs in vacuum, at 0 K, with the film strained to the substrate. Each crystal was relaxed beforehand in r²SCAN+rVV10 in VASP. The learned potential PET-MAD ranked its faces and endings, and with D3 chose the arrangement, and but for a ferromagnet set the film's thinning and inner displacements and each slab's far face, which DFT holds as they are. r²SCAN+rVV10 in our DFT code (PAW, 480 eV, dipole correction) relaxed up to 6 Å on each side of the interface, and the same atoms of each slab alone, for up to three pairs of endings. The values are those of the pair with the highest work of separation less what its two cuts cost in the potential. Band edges are those of the unstrained bulk crystals in HSE06, plus any spin–orbit shift from r²SCAN in VASP, lined up by the atoms' potentials in each slab's middle, and followed to the interface along any field there.", "check_against_measurements": {"summary": "The barriers were compared with published measurements on 249 pairs, whatever face was measured and with a pair's two barriers related by its measured gap, and were 0.45 eV off for electrons and 0.53 for holes (root mean square), with the largest misses on wide gaps. Their differences between two substrates under one metal beat predicting none, though for electrons only narrowly without the gaps of over 5 eV, but those between two metals on one substrate didn't: they were 0.44 eV off against 0.38, though 70% of those measured at 0.2 eV or more had the right sign. The works were compared with those of 62 pairs, mostly from liquid drops on ceramics or glass and then raised by 28% (the median by which the solid metals' calculated surface energies exceed their liquids' measured surface tensions), and were 0.76 J/m² too high on average, most of all on nitrides, SiC and diamond, and their differences were worse than predicting none (1.04 against 0.54 J/m²). The dipole is unchecked. Where two metals' barriers were calculated to differ by 0.65 eV or more, the measured difference was typically a third of that, so a ranking of metals is the calculation's, and may not hold in real contacts. The 25 electron barriers that were calculated at 0.6 eV or less, with 1.5 eV or more for holes, were 0.5 eV too low on average. About a fifth of the library was added after this comparison: most of its magnets, ordered alloys and semimetals, every crystal of over 24 atoms, and those with Pr, Nd or a noble gas. Eleven electron barriers with those metals, seven of them Cr's, were then 0.77 eV off, or 0.43 without Cr on BN, which was 2.2 eV too low. Three more were stopped unfinished.", "properties": {"electron barrier": {"bar": "missed, with an error in a change of substrate of 0.63 eV, against a bar of 0.40 and 1.31 for predicting no change", "least_change_taken_as_resolved": "0.65 eV"}, "hole barrier": {"bar": "missed, with an error in a change of substrate of 0.80 eV, against a bar of 0.40 and 1.71 for predicting no change", "least_change_taken_as_resolved": "0.8 eV"}}, "failed": {"a barrier's change between two metals on one substrate": "an error of 0.44 eV, against a bar of 0.40 and 0.38 for predicting no change", "work of separation": "an error in a change of 1.04 J/m², against a bar of 0.45 and 0.54 for predicting no change"}}, "known_limit": "Against measurements of liquid metals on crystals with a gap, this method's works of separation did worse than predicting no change. They are those of ideal, clean faces, and can be many times the measured ones, above all on diamond, SiC and nitrides. Our DFT code often warns that a k-mesh, which is shifted off Γ, lacks the crystal's symmetry. For 107 bulk crystals with that warning, the HSE06 gaps were within 0.1 eV of VASP's. Its effect on the slabs is untested.", "warnings": ["Nothing tests whether the two crystals would react, or whether this interface could be grown. Other faces, endings or oxygen contents can give very different values."], "substrate": {"formula": "BN", "space_group": "F-43m", "lattice_lengths_A": [3.611, 3.611, 3.611], "face": "(110)", "cells_in_the_ending": 1, "outer_planes_before_relaxing": "BN, BN at 1.3 Å, BN at 2.6 Å", "hse06_gap_eV": 5.79, "spin_orbit_coupling_included": false, "bare_ionisation_energy_eV": 7.97, "bare_electron_affinity_eV": 2.18}, "film": {"formula": "V3B2", "space_group": "P4/mbm", "lattice_lengths_A": [5.698, 5.698, 3.003], "face": "(110)", "cells_in_the_ending": 1, "outer_planes_before_relaxing": "V, V₂ at 0.6 Å, V at 1.2 Å, B at 1.7 Å", "bare_work_function_eV": 4.95}, "fit": "3 cells of V₃B₂(110) on 8 of BN(110), with [001] along [1-1-2], in 73.7 Å² and 266 atoms; the film is strained by +3.5% and −1.8% in the plane and −0.4% along its normal", "values": {"electron_barrier_eV": 3.01, "hole_barrier_eV": 2.79, "work_of_separation_J_per_m2": 3.52, "shortest_distance_across_A": 1.89, "interface_dipole_eV": -0.24}, "standard_errors": {}, "definitions": {"electron_barrier_eV": "The substrate's conduction edge less the Fermi level.", "hole_barrier_eV": "The Fermi level less the substrate's valence edge.", "work_of_separation_J_per_m2": "The energy to part the interface into two relaxed slabs, with the film still strained.", "shortest_distance_across_A": "The shortest distance between an atom of the substrate and one of the film.", "interface_dipole_eV": "How far joining raises the film's levels against the substrate's, from where a common vacuum level puts them."}, "search": ["the learned potential PET-MAD, with D3's dispersion, relaxed 32 placings of 3 pairs of endings, and has a work of separation of 3.77 J/m² for this one", "BN ends, before relaxing and in one cell of its face, in BN, BN at 1.3 Å, BN at 2.6 Å", "V₃B₂ ends, before relaxing and in one cell of its face, in V, V₂ at 0.6 Å, V at 1.2 Å, B at 1.7 Å"], "other_endings": [], "bonding": "shortest distance across 1.89 Å (V–N, the film's atom first); contacts within 1.17 times their covalent radii and 0.7 Å of both atoms' shortest: V–N 21.7 per nm² at 1.89–2.57 Å, V–B 28.5 per nm² at 2.12–2.71 Å", "structure": {"cell_A": [[5.106, 7.221, 0.0], [-5.106, 7.221, 0.0], [0.0, 0.0, 38.4]], "symbols": "B N B N B N B N B N B N B N B N B N B N B N B N B N B N B N B N B N B N B N B N B N B N B N B N B N B N B N B N B N B N B N B N B N B N B N B N B N B N B N B N B N B N B N B N B N B N B N B N B N B N B N B N B N B N B N B N B N B N B N B N B N B N B N B N B N B N B N B N B N B N B N B N B N B N B N B N B N B N B N B N B N B N B N B N B N B N B N B N B V V B B B V V V V B V V B B B V V V V B V V B B B V V V V B V V B B B V V V V B V V B B B V V V V B V V B B B V V V V B V V B B B V V V V B V V B B B V V V V B V V B B B V V V V", "substrate_atoms": 176, "positions_from_the_learned_potential_A": [[-2.55, 7.03, 6.79], [-1.28, 6.38, 6.57], [-1.28, 5.41, 7.8], [-2.55, 4.53, 7.81], [2.55, 10.83, 9.14], [-1.28, 6.32, 9.12], [-1.28, 5.42, 10.39], [-2.55, 4.51, 10.39], [-2.55, 7.22, 11.67], [-1.28, 6.32, 11.67], [-1.28, 5.42, 12.94], [-2.55, 4.51, 12.94], [-2.55, 3.61, 14.22], [-1.28, 6.32, 14.22], [-1.28, 5.42, 15.5], [-2.55, 4.51, 15.5], [2.54, 10.83, 16.77], [-1.28, 6.33, 16.79], [-1.3, 5.42, 18.07], [-2.56, 4.53, 18.07], [2.56, 10.82, 19.32], [-1.32, 6.29, 19.38], [-2.55, 10.64, 6.79], [-1.28, 9.99, 6.57], [-1.28, 9.02, 7.8], [-2.55, 8.14, 7.81], [-2.55, 7.22, 9.14], [-1.28, 9.93, 9.12], [-1.28, 9.03, 10.39], [-2.55, 8.12, 10.39], [-2.55, 10.83, 11.67], [-1.28, 9.93, 11.67], [-1.28, 9.03, 12.94], [-2.55, 8.12, 12.94], [-2.55, 7.22, 14.22], [-1.28, 9.93, 14.22], [-1.28, 9.03, 15.5], [-2.55, 8.12, 15.5], [-2.55, 7.23, 16.77], [-1.27, 9.92, 16.79], [-1.26, 9.02, 18.07], [-2.55, 8.15, 18.09], [-2.59, 7.17, 19.35], [-1.23, 9.99, 19.41], [-0.0, 3.42, 6.79], [1.28, 2.76, 6.57], [-3.83, 9.02, 7.8], [-0.0, 0.92, 7.81], [0.0, 14.44, 9.14], [1.28, 2.71, 9.12], [-3.83, 9.03, 10.39], [0.0, 0.9, 10.39], [-0.0, 3.61, 11.67], [1.28, 2.71, 11.67], [-3.83, 9.03, 12.94], [0.0, 0.9, 12.94], [5.11, 7.22, 14.22], [1.28, 2.71, 14.22], [1.28, 1.81, 15.5], [-0.0, 0.9, 15.5], [0.0, 0.01, 16.74], [1.28, 2.71, 16.76], [-3.81, 9.04, 18.03], [-0.01, 0.94, 18.03], [5.05, 7.18, 19.21], [1.32, 2.79, 19.32], [-0.0, 7.03, 6.79], [1.28, 6.38, 6.57], [1.28, 5.41, 7.8], [-0.0, 4.53, 7.81], [0.0, 3.61, 9.14], [1.28, 6.32, 9.12], [1.28, 5.42, 10.39], [0.0, 4.51, 10.39], [-0.0, 7.22, 11.67], [1.28, 6.32, 11.67], [1.28, 5.42, 12.94], [0.0, 4.51, 12.94], [-0.0, 3.61, 14.22], [1.28, 6.32, 14.22], [1.28, 5.42, 15.5], [-0.0, 4.51, 15.5], [-0.01, 3.61, 16.74], [1.28, 6.33, 16.76], [1.27, 5.41, 18.0], [-0.01, 4.53, 17.99], [0.04, 3.65, 19.22], [1.23, 6.28, 19.26], [-0.0, 10.64, 6.79], [1.28, 9.99, 6.57], [1.28, 9.02, 7.8], [-0.0, 8.14, 7.81], [0.0, 7.22, 9.14], [1.28, 9.93, 9.12], [1.28, 9.03, 10.39], [0.0, 8.12, 10.39], [-0.0, 10.83, 11.67], [1.28, 9.93, 11.67], [1.28, 9.03, 12.94], [-0.0, 8.12, 12.94], [-0.0, 7.22, 14.22], [1.28, 9.93, 14.22], [1.28, 9.03, 15.5], [-0.0, 8.12, 15.5], [-0.01, 7.23, 16.77], [1.27, 9.92, 16.78], [1.28, 9.02, 18.07], [-0.01, 8.13, 18.09], [-0.06, 7.12, 19.28], [1.33, 9.92, 19.35], [-0.0, 14.25, 6.79], [-3.83, 6.38, 6.57], [1.28, 12.63, 7.8], [-0.0, 11.76, 7.81], [0.0, 10.83, 9.14], [-3.83, 6.32, 9.12], [1.28, 12.64, 10.39], [0.0, 11.73, 10.39], [5.11, 7.22, 11.67], [-3.83, 6.32, 11.67], [1.28, 12.64, 12.94], [-0.0, 11.73, 12.94], [-0.0, 10.83, 14.22], [-3.83, 6.32, 14.22], [1.28, 12.64, 15.5], [-0.0, 11.73, 15.5], [0.01, 10.82, 16.76], [-3.83, 6.33, 16.78], [1.27, 12.64, 18.07], [0.02, 11.73, 18.05], [0.08, 10.78, 19.31], [-3.88, 6.36, 19.28], [2.55, 7.03, 6.79], [3.83, 6.38, 6.57], [-1.28, 12.63, 7.8], [2.55, 4.53, 7.81], [-2.55, 10.83, 9.14], [3.83, 6.32, 9.12], [3.83, 5.42, 10.39], [2.55, 4.51, 10.39], [2.55, 7.22, 11.67], [3.83, 6.32, 11.67], [3.83, 5.42, 12.94], [2.55, 4.51, 12.94], [2.55, 3.61, 14.22], [3.83, 6.32, 14.22], [3.83, 5.42, 15.5], [2.55, 4.51, 15.5], [-2.55, 10.82, 16.74], [3.84, 6.32, 16.75], [-1.27, 12.62, 18.0], [2.57, 4.52, 17.98], [-2.47, 10.84, 19.22], [3.79, 6.29, 19.2], [2.55, 10.64, 6.79], [-1.28, 2.76, 6.57], [3.83, 9.02, 7.8], [2.55, 8.14, 7.81], [2.55, 7.22, 9.14], [-1.28, 2.71, 9.12], [3.83, 9.03, 10.39], [2.55, 8.12, 10.39], [2.55, 10.83, 11.67], [-1.28, 2.71, 11.67], [3.83, 9.03, 12.94], [2.55, 8.12, 12.94], [2.55, 7.22, 14.22], [-1.28, 2.71, 14.22], [3.83, 9.03, 15.5], [2.55, 8.12, 15.5], [2.56, 7.23, 16.74], [-1.29, 2.71, 16.77], [-1.28, 1.82, 18.02], [2.55, 8.14, 18.03], [2.48, 7.15, 19.2], [-1.25, 2.78, 19.33], [4.29, 8.13, 31.83], [-0.49, 13.32, 31.14], [2.26, 7.77, 31.15], [-3.27, 6.26, 31.01], [-1.76, 5.2, 31.02], [4.29, 8.13, 30.15], [1.74, 11.75, 29.76], [2.6, 9.33, 29.11], [-4.23, 6.94, 29.11], [3.44, 6.93, 28.52], [-2.52, 5.73, 28.01], [-2.15, 3.66, 27.11], [0.52, 12.61, 27.11], [3.53, 8.67, 27.1], [-0.06, 0.38, 27.1], [-2.52, 5.73, 26.23], [3.44, 6.92, 25.72], [-4.2, 6.92, 25.14], [2.57, 9.36, 25.12], [1.73, 11.74, 24.5], [4.31, 8.14, 24.11], [-0.45, 13.28, 23.18], [2.23, 7.8, 23.2], [-3.26, 6.25, 23.09], [-1.77, 5.21, 23.04], [4.35, 8.17, 22.44], [1.68, 11.76, 21.65], [2.63, 9.27, 21.01], [-4.11, 6.97, 21.14], [3.63, 6.92, 20.98], [2.59, 5.73, 31.83], [-2.19, 10.91, 31.14], [0.55, 5.36, 31.15], [0.13, 11.07, 31.01], [1.64, 10.01, 31.02], [2.59, 5.73, 30.15], [0.03, 9.34, 29.76], [0.9, 6.92, 29.11], [-0.83, 11.75, 29.11], [1.74, 4.52, 28.52], [0.89, 10.54, 28.01], [1.25, 8.47, 27.11], [-1.19, 10.2, 27.11], [1.83, 6.26, 27.1], [3.34, 5.19, 27.1], [0.89, 10.54, 26.23], [1.73, 4.52, 25.71], [-0.81, 11.73, 25.11], [0.87, 6.94, 25.12], [0.03, 9.34, 24.5], [2.58, 5.71, 24.07], [-2.16, 10.86, 23.11], [0.5, 5.39, 23.12], [0.1, 11.06, 23.02], [1.61, 10.01, 23.01], [2.57, 5.7, 22.33], [0.03, 9.34, 21.46], [1.11, 6.97, 21.15], [-1.05, 11.72, 20.99], [1.49, 4.58, 20.77], [0.89, 3.32, 31.83], [-3.89, 8.5, 31.14], [-1.15, 2.95, 31.15], [-1.57, 8.67, 31.01], [-0.06, 7.6, 31.02], [0.89, 3.32, 30.15], [-1.67, 6.93, 29.76], [-0.8, 4.51, 29.11], [-2.53, 9.35, 29.11], [0.03, 2.12, 28.52], [-0.82, 8.13, 28.01], [-0.45, 6.07, 27.11], [-2.89, 7.79, 27.11], [0.13, 3.85, 27.1], [1.64, 2.79, 27.1], [-0.82, 8.13, 26.23], [0.04, 2.12, 25.72], [-2.5, 9.33, 25.12], [-0.83, 4.53, 25.12], [-1.65, 6.93, 24.5], [0.87, 3.32, 24.05], [-3.8, 8.47, 23.2], [-1.23, 3.0, 23.15], [-1.54, 8.66, 23.02], [-0.06, 7.62, 23.04], [0.85, 3.29, 22.32], [-1.59, 6.94, 21.53], [-1.02, 4.52, 20.99], [-2.6, 9.33, 21.03], [0.04, 2.02, 20.8]], "relaxed_positions_A": [[-2.55, 7.03, 6.79], [-1.28, 6.38, 6.57], [-1.28, 5.41, 7.8], [-2.55, 4.53, 7.81], [2.55, 10.83, 9.14], [-1.28, 6.32, 9.12], [-1.28, 5.42, 10.39], [-2.55, 4.51, 10.39], [-2.55, 7.22, 11.67], [-1.28, 6.32, 11.67], [-1.28, 5.42, 12.94], [-2.55, 4.51, 12.94], [-2.55, 3.61, 14.22], [-1.28, 6.32, 14.22], [-1.28, 5.42, 15.5], [-2.55, 4.51, 15.5], [2.54, 10.83, 16.78], [-1.29, 6.33, 16.79], [-1.31, 5.41, 18.09], [-2.56, 4.52, 18.08], [2.54, 10.82, 19.34], [-1.33, 6.29, 19.39], [-2.55, 10.64, 6.79], [-1.28, 9.99, 6.57], [-1.28, 9.02, 7.8], [-2.55, 8.14, 7.81], [-2.55, 7.22, 9.14], [-1.28, 9.93, 9.12], [-1.28, 9.03, 10.39], [-2.55, 8.12, 10.39], [-2.55, 10.83, 11.67], [-1.28, 9.93, 11.67], [-1.28, 9.03, 12.94], [-2.55, 8.12, 12.94], [-2.55, 7.22, 14.22], [-1.28, 9.93, 14.22], [-1.28, 9.03, 15.5], [-2.55, 8.12, 15.5], [-2.56, 7.23, 16.79], [-1.27, 9.92, 16.79], [-1.26, 9.02, 18.09], [-2.55, 8.15, 18.1], [-2.6, 7.16, 19.37], [-1.23, 9.97, 19.43], [-0.0, 3.42, 6.79], [1.28, 2.76, 6.57], [-3.83, 9.02, 7.8], [-0.0, 0.92, 7.81], [0.0, 14.44, 9.14], [1.28, 2.71, 9.12], [-3.83, 9.03, 10.39], [0.0, 0.9, 10.39], [0.0, 3.61, 11.67], [1.28, 2.71, 11.67], [-3.83, 9.03, 12.94], [0.0, 0.9, 12.94], [5.11, 7.22, 14.22], [1.28, 2.71, 14.22], [1.28, 1.81, 15.5], [0.0, 0.9, 15.5], [-0.0, 0.01, 16.76], [1.28, 2.7, 16.76], [-3.81, 9.04, 18.05], [-0.01, 0.95, 18.04], [5.04, 7.19, 19.23], [1.32, 2.78, 19.33], [-0.0, 7.03, 6.79], [1.28, 6.38, 6.57], [1.28, 5.41, 7.8], [-0.0, 4.53, 7.81], [0.0, 3.61, 9.14], [1.28, 6.32, 9.12], [1.28, 5.42, 10.39], [0.0, 4.51, 10.39], [0.0, 7.22, 11.67], [1.28, 6.32, 11.67], [1.28, 5.42, 12.94], [0.0, 4.51, 12.94], [0.0, 3.61, 14.22], [1.28, 6.32, 14.22], [1.28, 5.42, 15.5], [0.0, 4.51, 15.5], [-0.01, 3.61, 16.75], [1.27, 6.32, 16.76], [1.27, 5.39, 18.02], [-0.01, 4.52, 18.0], [0.03, 3.64, 19.22], [1.22, 6.27, 19.27], [-0.0, 10.64, 6.79], [1.28, 9.99, 6.57], [1.28, 9.02, 7.8], [-0.0, 8.14, 7.81], [0.0, 7.22, 9.14], [1.28, 9.93, 9.12], [1.28, 9.03, 10.39], [0.0, 8.12, 10.39], [0.0, 10.83, 11.67], [1.28, 9.93, 11.67], [1.28, 9.03, 12.94], [0.0, 8.12, 12.94], [0.0, 7.22, 14.22], [1.28, 9.93, 14.22], [1.28, 9.03, 15.5], [0.0, 8.12, 15.5], [-0.0, 7.22, 16.78], [1.27, 9.92, 16.78], [1.28, 9.02, 18.08], [-0.01, 8.13, 18.09], [-0.08, 7.13, 19.29], [1.33, 9.9, 19.35], [-0.0, 14.25, 6.79], [-3.83, 6.38, 6.57], [1.28, 12.63, 7.8], [-0.0, 11.76, 7.81], [0.0, 10.83, 9.14], [-3.83, 6.32, 9.12], [1.28, 12.64, 10.39], [0.0, 11.73, 10.39], [5.11, 7.22, 11.67], [-3.83, 6.32, 11.67], [1.28, 12.64, 12.94], [0.0, 11.73, 12.94], [0.0, 10.83, 14.22], [-3.83, 6.32, 14.22], [1.28, 12.64, 15.5], [0.0, 11.73, 15.5], [0.01, 10.82, 16.78], [-3.83, 6.33, 16.78], [1.26, 12.63, 18.08], [0.02, 11.72, 18.06], [0.12, 10.79, 19.35], [-3.89, 6.35, 19.28], [2.55, 7.03, 6.79], [3.83, 6.38, 6.57], [-1.28, 12.63, 7.8], [2.55, 4.53, 7.81], [-2.55, 10.83, 9.14], [3.83, 6.32, 9.12], [3.83, 5.42, 10.39], [2.55, 4.51, 10.39], [2.55, 7.22, 11.67], [3.83, 6.32, 11.67], [3.83, 5.42, 12.94], [2.55, 4.51, 12.94], [2.55, 3.61, 14.22], [3.83, 6.32, 14.22], [3.83, 5.42, 15.5], [2.55, 4.51, 15.5], [-2.55, 10.82, 16.75], [3.83, 6.32, 16.75], [-1.27, 12.61, 18.01], [2.57, 4.5, 17.99], [-2.45, 10.82, 19.23], [3.78, 6.29, 19.19], [2.55, 10.64, 6.79], [-1.28, 2.76, 6.57], [3.83, 9.02, 7.8], [2.55, 8.14, 7.81], [2.55, 7.22, 9.14], [-1.28, 2.71, 9.12], [3.83, 9.03, 10.39], [2.55, 8.12, 10.39], [2.55, 10.83, 11.67], [-1.28, 2.71, 11.67], [3.83, 9.03, 12.94], [2.55, 8.12, 12.94], [2.55, 7.22, 14.22], [-1.28, 2.71, 14.22], [3.83, 9.03, 15.5], [2.55, 8.12, 15.5], [2.55, 7.22, 16.76], [-1.28, 2.72, 16.77], [-1.29, 1.82, 18.04], [2.54, 8.14, 18.04], [2.47, 7.16, 19.22], [-1.25, 2.76, 19.35], [4.24, 8.04, 31.87], [-0.54, 13.22, 31.19], [2.21, 7.67, 31.19], [-3.32, 6.16, 31.06], [-1.81, 5.1, 31.06], [4.24, 8.04, 30.19], [1.69, 11.65, 29.8], [2.55, 9.23, 29.16], [-4.28, 6.84, 29.16], [3.39, 6.83, 28.56], [-2.57, 5.63, 28.06], [-2.2, 3.56, 27.16], [0.46, 12.51, 27.16], [3.48, 8.57, 27.15], [-0.11, 0.28, 27.15], [-2.57, 5.63, 26.28], [3.38, 6.83, 25.75], [-4.25, 6.82, 25.17], [2.53, 9.25, 25.15], [1.68, 11.64, 24.53], [4.26, 8.04, 24.13], [-0.5, 13.18, 23.22], [2.19, 7.71, 23.22], [-3.32, 6.16, 23.11], [-1.82, 5.11, 23.07], [4.3, 8.08, 22.44], [1.62, 11.66, 21.68], [2.6, 9.16, 21.03], [-4.19, 6.88, 21.16], [3.58, 6.82, 20.99], [2.54, 5.63, 31.87], [-2.24, 10.81, 31.19], [0.5, 5.26, 31.19], [0.08, 10.98, 31.06], [1.59, 9.91, 31.06], [2.54, 5.63, 30.19], [-0.02, 9.24, 29.8], [0.85, 6.82, 29.16], [-0.88, 11.65, 29.16], [1.69, 4.43, 28.56], [0.84, 10.44, 28.06], [1.2, 8.38, 27.16], [-1.24, 10.1, 27.16], [1.78, 6.16, 27.15], [3.29, 5.1, 27.15], [0.84, 10.44, 26.28], [1.68, 4.43, 25.75], [-0.86, 11.63, 25.15], [0.83, 6.84, 25.15], [-0.02, 9.24, 24.54], [2.53, 5.61, 24.1], [-2.22, 10.77, 23.16], [0.44, 5.3, 23.17], [0.04, 10.96, 23.05], [1.57, 9.9, 23.03], [2.52, 5.6, 22.36], [-0.0, 9.21, 21.55], [1.03, 6.89, 21.18], [-1.05, 11.61, 21.02], [1.46, 4.5, 20.76], [0.84, 3.22, 31.87], [-3.94, 8.4, 31.19], [-1.2, 2.86, 31.19], [-1.62, 8.57, 31.06], [-0.11, 7.51, 31.06], [0.84, 3.22, 30.19], [-1.72, 6.83, 29.8], [-0.85, 4.42, 29.16], [-2.58, 9.25, 29.16], [-0.02, 2.02, 28.56], [-0.87, 8.04, 28.06], [-0.5, 5.97, 27.16], [-2.94, 7.7, 27.16], [0.08, 3.76, 27.15], [1.59, 2.69, 27.15], [-0.87, 8.04, 26.28], [-0.02, 2.03, 25.76], [-2.56, 9.24, 25.15], [-0.88, 4.44, 25.15], [-1.71, 6.84, 24.54], [0.82, 3.23, 24.08], [-3.86, 8.38, 23.23], [-1.25, 2.9, 23.18], [-1.6, 8.57, 23.05], [-0.11, 7.52, 23.07], [0.81, 3.22, 22.35], [-1.68, 6.83, 21.61], [-1.06, 4.45, 21.02], [-2.64, 9.26, 21.06], [0.02, 1.95, 20.83]], "largest_force_eV_per_A": 0.205}, "run_times": ["structure search with the learned potential PET-MAD and D3 (266 atoms): 1,094 s on 16 vCPUs (Intel Xeon).", "r²SCAN+rVV10 potentials and edges of a bulk crystal in our DFT code (2 atoms): 5 s on 16 vCPUs (AMD EPYC).", "HSE06 band edges of a bulk crystal in our DFT code (2 atoms): 6 s on 16 vCPUs (AMD EPYC).", "r²SCAN+rVV10 relaxation of a slab in our DFT code, 3 runs (90 to 266 atoms): 65 to 1,047 s each on 16 vCPUs (AMD EPYC, Intel Xeon).", "r²SCAN+rVV10 single point of a slab in our DFT code, 3 runs (90 to 266 atoms): 76 to 309 s each on 16 vCPUs (AMD EPYC)."]}